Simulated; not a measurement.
{"material": "perovskite SrTiO₃ with 6 Zr for Ti in 8 formula units, with its cations in a quasi-random order, stress-free", "wanted": "its energy against competing phases", "series": ["perovskite SrTiO₃ with n times 1 Zr for Ti, with its cations in a quasi-random order, stress-free: the share changes", "perovskite SrTiO₃ with 6 M for Ti in 8 formula units, with its cations in a quasi-random order, stress-free: M changes", "perovskite ATiO₃ with 6 Zr for Ti in 8 formula units, with its cations in a quasi-random order, stress-free: A changes"], "method": "Plane-wave PAW DFT in VASP 6.6.1 (a patched build, r10), at 0 K and without spin, in a neutral periodic cell, Sr₈Ti₂Zr₆O₂₄. It has a cutoff of 600 eV, mostly the GW potentials, a correction for Pulay stress, and 8 k-points, moved a quarter of a step off Γ. Its cations' order is the one in that cell whose pair correlations are nearest to a random alloy's. The learned potential PET-MAD searched for distortions from 34 shaken starts, and PBEsol relaxed its lowest 2 minima and went on from the lowest. As the cell repeats, its remaining Ti atoms form endless rows of sites under 4 Å apart. Each functional relaxed the atoms and the lattice itself, and went on downhill wherever a vibration at Γ was unstable, alone or with a strain, whose stiffness was taken from the learned potential. So only distortions with this cell's period were tried. Each other phase has its own search and relaxations, in a cell and on a k-mesh of its own. HSE06's energies are for the r²SCAN+rVV10 structures, as PBEsol's on a fine k-mesh plus the hybrid's change from it on a coarse one.", "definitions": "A formula unit is that of the undoped host, SrTiO₃, with its share of any added or missing atoms. Energies have no zero-point or thermal part, and no surfaces. A cell's framework is the bonds of the cations on Ti's sites, up to 1.3 times each one's mean length. The cell counts as its phase while it keeps most of the ideal framework's bonds, gains few others, and keeps roughly its shape, so it may be tilted, distorted, or rebuilt around a dopant. Coordinations are Hoppe's effective ones. Other compounds of these elements, which weren't tried, may lie lower.", "known_errors": ["These energies have no check against measurements for such oxides.", "In four cases, finer k-meshes moved these energies by up to 1.5 meV per formula unit (6% of that difference), and HSE06's by up to 4 meV (1% of that one).", "A doped cell is one arrangement, and not an average over them. So the arrangement, and the cell's shape, can decide the sign of a change, and of a trend with the share.", "The learned potential slightly favours polar forms. Of the first 135 cells that were searched again from another seed, two ended lower, by 1 and 4 meV per formula unit. "], "a_formula_unit_could_split_into": {"perovskite SrTiO₃": 0.25, "perovskite SrZrO₃": 0.75}, "its energy over the compounds into which it could split, in meV per formula unit": {"r²SCAN+rVV10": 60.5, "PBEsol": 56.2, "LDA": 64.3, "HSE06": 57.1, "methods_agree_on_the_sign": "yes"}, "each_phase_in_r²SCAN+rVV10": {"perovskite": {"space_group": "P2_1", "a_b_c_A": [4.053, 4.049, 4.062], "volume_per_formula_unit_A3": 66.65, "mean_bond_A_and_coordination": {"Sr": [2.698, 8.6], "Zr": [2.087, 6.0], "Ti": [1.952, 5.4]}, "framework's_bonds": {"ideal": 48, "lost": 0, "new": 0}, "largest_shift_from_an_ideal_site_A": 0.55, "HSE06_gap_eV": 4.58}, "perovskite SrTiO₃": {"space_group": "Cc", "a_b_c_A": [3.899, 3.899, 3.894], "volume_per_formula_unit_A3": 59.2, "mean_bond_A_and_coordination": {"Sr": [2.743, 11.7], "Ti": [1.949, 5.9]}, "framework's_bonds": {"ideal": 24, "lost": 0, "new": 0}, "largest_shift_from_an_ideal_site_A": 0.13, "HSE06_gap_eV": 3.49}, "perovskite SrZrO₃": {"space_group": "Pnma", "a_b_c_A": [4.103, 4.103, 4.095], "volume_per_formula_unit_A3": 68.93, "mean_bond_A_and_coordination": {"Sr": [2.671, 7.8], "Zr": [2.097, 6.0]}, "framework's_bonds": {"ideal": 24, "lost": 0, "new": 0}, "largest_shift_from_an_ideal_site_A": 0.45, "HSE06_gap_eV": 5.35}}, "run_times": ["a search with the learned potential PET-MAD, 4 runs (20 to 40 atoms): 70 to 271 s each on 16 vCPUs (AMD EPYC, Intel Xeon).", "PBEsol relaxation in VASP, 5 runs (40 atoms): 252 to 4,269 s each on 32 vCPUs (AMD EPYC, Intel Xeon).", "PBEsol forces on displaced atoms in VASP, 7 runs (40 atoms): 1,160 to 2,199 s each on 32 vCPUs (AMD EPYC, Intel Xeon).", "r²SCAN+rVV10 relaxation in VASP (40 atoms): 1,621 s on 32 vCPUs (AMD EPYC).", "PBEsol permittivity and Born charges by perturbation theory in VASP, 2 runs (40 atoms): 1,380 to 1,930 s each on 32 vCPUs (AMD EPYC).", "r²SCAN+rVV10 forces on displaced atoms in VASP, 7 runs (40 atoms): 818 to 1,226 s each on 32 vCPUs (AMD EPYC, Intel Xeon).", "r²SCAN+rVV10 relaxation under constant forces in VASP (40 atoms): 1,599 s on 32 vCPUs (AMD EPYC).", "r²SCAN+rVV10 levels on a fine mesh in VASP (40 atoms): 768 s on 32 vCPUs (AMD EPYC).", "PBEsol relaxation under constant forces in VASP (40 atoms): 422 s on 32 vCPUs (AMD EPYC).", "PBEsol levels on a fine mesh in VASP, 2 runs (40 atoms): 633 to 776 s each on 32 vCPUs (AMD EPYC).", "LDA relaxation in VASP (40 atoms): 601 s on 32 vCPUs (AMD EPYC).", "LDA forces on displaced atoms in VASP, 5 runs (40 atoms): 187 to 1,021 s each on 32 vCPUs (AMD EPYC, Intel Xeon).", "LDA permittivity and Born charges by perturbation theory in VASP (40 atoms): 1,310 s on 32 vCPUs (AMD EPYC).", "LDA relaxation under constant forces in VASP (40 atoms): 284 s on 32 vCPUs (AMD EPYC).", "LDA levels on a fine mesh in VASP (40 atoms): 438 s on 32 vCPUs (Intel Xeon).", "HSE06 single point in VASP, 3 runs (20 to 40 atoms): 371 to 946 s each on 32 vCPUs (AMD EPYC, Intel Xeon).", "dielectric-dependent hybrid single point in VASP (40 atoms): 848 s on 32 vCPUs (AMD EPYC).", "PBEsol relaxation in VASP, 4 runs (20 atoms): 110 to 316 s each on 16 vCPUs (AMD EPYC).", "PBEsol forces on displaced atoms in VASP, 4 runs (20 atoms): 511 to 1,289 s each on 16 vCPUs (AMD EPYC, Intel Xeon).", "r²SCAN+rVV10 relaxation in VASP, 3 runs (20 atoms): 293 to 1,237 s each on 16 vCPUs (AMD EPYC).", "PBEsol permittivity and Born charges by perturbation theory in VASP, 2 runs (20 atoms): 721 to 1,308 s each on 16 vCPUs (AMD EPYC).", "r²SCAN+rVV10 forces on displaced atoms in VASP, 5 runs (20 atoms): 593 to 840 s each on 16 vCPUs (AMD EPYC, Intel Xeon).", "LDA relaxation in VASP, 2 runs (20 atoms): 265 to 856 s each on 16 vCPUs (AMD EPYC).", "LDA forces on displaced atoms in VASP, 4 runs (20 atoms): 135 to 689 s each on 16 vCPUs (AMD EPYC).", "PBEsol levels on a fine mesh in VASP, 2 runs (20 atoms): 176 to 223 s each on 16 vCPUs (AMD EPYC)."]}